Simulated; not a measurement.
{"series": "Selective deposition: MoO₂Br₂ [dibromodioxomolybdenum] on a layer of BuSH [butanethiol] on each surface", "what_changes": "the surface", "about": "These values are gathered from the members' own records, and the series may have further members that aren't given here. A pair of members is compared in the methods that have both. The methods disagree on it if two put it in opposite orders, each by more than any stated margin, and it's otherwise too close to tell if one is within that margin. Signs are counted likewise. A percentage is null where the mean size is within the margin. Agreement between methods doesn't show that they're right.", "quantities": [{"quantity": "the whole precursor's adsorption energy on the full layer, in eV", "methods_and_checks": ["Plane-wave PAW DFT on slabs in the DFT code. Learned potentials proposed the structures, r²SCAN+rVV10 converged them, and any other method is a single point on those. Energies have no zero-point terms. Each member has the fastest of its searched reactions, by transition-state theory at 250 °C and 10 Pa, so the sort can change along the series. A product can fall back until its by-product leaves, or until a further step uses it up, which is assumed to take a second. An H atom that splits off an arriving molecule on a metal is assumed not to return. The layer is one packing in a small periodic cell, on an ideal slab, and a missing molecule repeats in every cell. A real layer has a range of gaps, and boundaries and dirt, and can spread aside to make room. A co-reactant can also change it, as by hydrolysing a silane's remaining ligands. So these numbers don't say whether a real film grows. No barrier in a layer has been checked against a measurement. Forty cases on layers were searched again, from another seed and with twice the effort. In r²SCAN+rVV10, 76 bound states moved by 0.06 eV on average (5% of the binding), and three were lower by 0.2 to 0.9 eV. 126 reactions' tops moved by 0.15 eV (13% of their mean distance from the gas's level): 12 were lower by 0.2 to 1.3 eV, and 14 higher by 0.2 to 1.0. So the fastest rate at 250 °C moved over a hundredfold on 17 of 75 faces. Both searches share their potentials and their rules for sites, and can miss the same path. These are calculated steps on ideal slabs, and no forecast of whether or where a film grows, even where the methods agree. A rule that we built on such steps called 22 of 50 published cases of selective deposition rightly (44%), where always saying “no selectivity” gets 25."], "members": [{"member": "bare Mo(110)", "note": "It binds more strongly beyond a barrier to its entry. It's held by a transfer of charge, with no bond, and so this depends on its coverage.", "r²SCAN+rVV10": -0.83, "rev-vdW-DF2": -0.68, "optB88-vdW": -0.82}, {"member": "bare TiN(100)", "r²SCAN+rVV10": -0.41, "rev-vdW-DF2": -0.34, "optB88-vdW": -0.47}, {"member": "bare W(110)", "note": "It's held by a transfer of charge, with no bond, and so this depends on its coverage.", "r²SCAN+rVV10": -0.79, "rev-vdW-DF2": -0.68, "optB88-vdW": -0.83}], "agreement": {"margin": 0.1, "all methods": {"on_each_member's_sign": {"agree": 3, "disagree": 0}, "on_each_pair's_order": {"agree": 2, "disagree": 0, "too_close_to_tell": 1}}, "rev-vdW-DF2 against r²SCAN+rVV10": {"on_each_member's_sign": {"agree": 3, "disagree": 0}, "on_each_pair's_order": {"agree": 2, "disagree": 0, "too_close_to_tell": 1}, "mean_difference": 0.11, "mean_absolute_difference_as_percent_of_the_mean_size": 16.3, "mean_absolute_difference_in_changes_between_members_as_percent_of_their_mean_size": 19.0}, "optB88-vdW against r²SCAN+rVV10": {"on_each_member's_sign": {"agree": 3, "disagree": 0}, "on_each_pair's_order": {"agree": 2, "disagree": 0, "too_close_to_tell": 1}, "mean_difference": -0.03, "mean_absolute_difference_as_percent_of_the_mean_size": 5.4, "mean_absolute_difference_in_changes_between_members_as_percent_of_their_mean_size": 16.7}}}, {"quantity": "the energy of the fastest reaction's top on the full layer, from the reactants, in eV"}, {"quantity": "the energy of the fastest reaction's top on the layer with one molecule missing, from the reactants, in eV"}, {"quantity": "the whole precursor's adsorption energy on the layer with one molecule missing, in eV", "methods_and_checks": ["Plane-wave PAW DFT on slabs in the DFT code. Learned potentials proposed the structures, r²SCAN+rVV10 converged them, and any other method is a single point on those. Energies have no zero-point terms. Each member has the fastest of its searched reactions, by transition-state theory at 250 °C and 10 Pa, so the sort can change along the series. A product can fall back until its by-product leaves, or until a further step uses it up, which is assumed to take a second. An H atom that splits off an arriving molecule on a metal is assumed not to return. The layer is one packing in a small periodic cell, on an ideal slab, and a missing molecule repeats in every cell. A real layer has a range of gaps, and boundaries and dirt, and can spread aside to make room. A co-reactant can also change it, as by hydrolysing a silane's remaining ligands. So these numbers don't say whether a real film grows. No barrier in a layer has been checked against a measurement. Forty cases on layers were searched again, from another seed and with twice the effort. In r²SCAN+rVV10, 76 bound states moved by 0.06 eV on average (5% of the binding), and three were lower by 0.2 to 0.9 eV. 126 reactions' tops moved by 0.15 eV (13% of their mean distance from the gas's level): 12 were lower by 0.2 to 1.3 eV, and 14 higher by 0.2 to 1.0. So the fastest rate at 250 °C moved over a hundredfold on 17 of 75 faces. Both searches share their potentials and their rules for sites, and can miss the same path. These are calculated steps on ideal slabs, and no forecast of whether or where a film grows, even where the methods agree. A rule that we built on such steps called 22 of 50 published cases of selective deposition rightly (44%), where always saying “no selectivity” gets 25."], "members": [{"member": "bare TiN(100)", "note": "It binds more strongly beyond a barrier to its entry.", "r²SCAN+rVV10": -0.48, "rev-vdW-DF2": -0.4, "optB88-vdW": -0.57}, {"member": "bare W(110)", "note": "It binds more strongly beyond a barrier to its entry. It's held by a transfer of charge, with no bond, and so this depends on its coverage.", "r²SCAN+rVV10": -1.11, "rev-vdW-DF2": -0.88, "optB88-vdW": -1.13}], "agreement": {"margin": 0.1, "all methods": {"on_each_member's_sign": {"agree": 2, "disagree": 0}, "on_each_pair's_order": {"agree": 1, "disagree": 0}}, "rev-vdW-DF2 against r²SCAN+rVV10": {"on_each_member's_sign": {"agree": 2, "disagree": 0}, "on_each_pair's_order": {"agree": 1, "disagree": 0}, "mean_difference": 0.155, "mean_absolute_difference_as_percent_of_the_mean_size": 19.5, "mean_absolute_difference_in_changes_between_members_as_percent_of_their_mean_size": 23.8}, "optB88-vdW against r²SCAN+rVV10": {"on_each_member's_sign": {"agree": 2, "disagree": 0}, "on_each_pair's_order": {"agree": 1, "disagree": 0}, "mean_difference": -0.055, "mean_absolute_difference_as_percent_of_the_mean_size": 6.9, "mean_absolute_difference_in_changes_between_members_as_percent_of_their_mean_size": 11.1}}}]}